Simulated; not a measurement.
{"material": "P6₃/mmc Hf(10-10) on Fm-3m CdO(100)", "family": "metals on semiconductors and insulators", "design": {"substrate": "CdO", "film": "Hf", "fit": 1}, "method": "One abrupt interface between two stoichiometric slabs in vacuum, at 0 K, with the film strained to the substrate. Indices are on the axes of each space group's standard setting. Each crystal was relaxed beforehand in r²SCAN+rVV10 in VASP. The learned potential PET-MAD ranked its faces and endings, and with D3 chose the arrangement, and but for magnetic metals and some other magnets set the film's thinning and inner displacements and each slab's far face, which DFT holds as they are. r²SCAN+rVV10 in our DFT code (PAW, 480 eV, dipole correction) relaxed up to 6 Å on each side of the interface, and the same atoms of each slab alone, for up to three pairs of endings. The values are those of the pair with the highest work of separation less the cost of its two cuts, which is the potential's less what the bare slabs gain in DFT. Band edges are those of the unstrained bulk crystals in HSE06, plus any spin–orbit shift from r²SCAN in VASP, lined up by the atoms' potentials in each slab's middle, and followed to the interface along any field there.", "check_against_measurements": {"summary": "The barriers were compared with published measurements on 249 pairs, whatever face was measured and with a pair's two barriers related by its measured gap, and were 0.45 eV off for electrons and 0.53 for holes (root mean square), with the largest misses on wide gaps. Their differences between two substrates under one metal beat predicting none, though for electrons only narrowly without the gaps of over 5 eV, but those between two metals on one substrate didn't: they were 0.44 eV off against 0.38, though 70% of those measured at 0.2 eV or more had the right sign. The works were compared with those of 62 pairs, mostly from liquid drops on ceramics or glass and then raised by 28% (the median by which the solid metals' calculated surface energies exceed their liquids' measured surface tensions), and were 0.76 J/m² too high on average, most of all on nitrides, SiC and diamond, and their differences were worse than predicting none (1.04 against 0.54 J/m²). The dipole is unchecked. Where two metals' barriers were calculated to differ by 0.65 eV or more, the measured difference was typically a third of that, so a ranking of metals is the calculation's, and may not hold in real contacts. The 25 electron barriers that were calculated at 0.6 eV or less, with 1.5 eV or more for holes, were 0.5 eV too low on average. About a fifth of the library was added after this comparison: most of its magnets, ordered alloys and semimetals, every crystal of over 24 atoms, and those with Pr, Nd or a noble gas. Eleven electron barriers with those metals, seven of them Cr's, were then 0.77 eV off, or 0.43 without Cr on BN, which was 2.2 eV too low. Three more were stopped unfinished.", "properties": {"electron barrier": {"bar": "missed, with an error in a change of substrate of 0.63 eV, against a bar of 0.40 and 1.31 for predicting no change", "least_change_taken_as_resolved": "0.65 eV"}, "hole barrier": {"bar": "missed, with an error in a change of substrate of 0.80 eV, against a bar of 0.40 and 1.71 for predicting no change", "least_change_taken_as_resolved": "0.8 eV"}}, "failed": {"a barrier's change between two metals on one substrate": "an error of 0.44 eV, against a bar of 0.40 and 0.38 for predicting no change", "work of separation": "an error in a change of 1.04 J/m², against a bar of 0.45 and 0.54 for predicting no change"}}, "known_limit": "Against measurements of liquid metals on crystals with a gap, this method's works of separation did worse than predicting no change. They are those of ideal, clean faces, and can be many times the measured ones, above all on diamond, SiC and nitrides. Our DFT code often warns that a k-mesh, which is shifted off Γ, lacks the crystal's symmetry. For 107 bulk crystals with that warning, the HSE06 gaps were within 0.1 eV of VASP's. Its effect on the slabs is untested.", "warnings": ["Nothing tests how far the two crystals would react in time, or whether this interface could be grown. Other faces, endings or oxygen contents can give very different values."], "caution": "Some of these results are doubtful; see the notes after them.", "substrate": {"formula": "CdO", "space_group": "Fm-3m", "lattice_lengths_A": [4.706, 4.706, 4.706], "face": "(100)", "cells_in_the_ending": 1, "outer_planes_before_relaxing": "CdO, CdO at 2.4 Å", "on_the_relaxed_bare_face": "each element's outermost atom lies at a depth of 0.0 Å for O and 0.0 Å for Cd", "hse06_gap_eV": 0.88, "r2scan_rvv10_gap_without_spin_orbit_coupling_eV": 0.06, "spin_orbit_coupling_included": true, "bare_ionisation_energy_eV": 5.72, "bare_electron_affinity_eV": 4.84}, "film": {"formula": "Hf", "space_group": "P6_3/mmc", "lattice_lengths_A": [3.183, 3.183, 5.022], "face": "(10-10)", "cells_in_the_ending": 1, "outer_planes_before_relaxing": "Hf, Hf at 0.9 Å, Hf at 2.8 Å", "note": "The lattice lengths are the unstrained crystal's, and the bare levels the strained film's.", "bare_work_function_eV": 4.05}, "fit": "2 cells of Hf(10-10) on 3 of CdO(100), with [1-210] along [011], in 33.2 Å² and 80 atoms; the film is strained by +4.5% and −0.6% in the plane and −1.5% along its normal", "values": {"electron_barrier_eV": -1.32, "hole_barrier_eV": 2.2, "work_of_separation_J_per_m2": 3.16, "shortest_distance_across_A": 1.97, "interface_dipole_eV": 0.53}, "standard_errors": {"electron_barrier_eV": 1.32, "hole_barrier_eV": 1.32, "interface_dipole_eV": 1.32}, "definitions": {"electron_barrier_eV": "The substrate's conduction edge less the Fermi level.", "hole_barrier_eV": "The Fermi level less the substrate's valence edge.", "work_of_separation_J_per_m2": "The energy to part the interface into two relaxed slabs, with the film still strained.", "shortest_distance_across_A": "The shortest distance between an atom of the substrate and one of the film.", "interface_dipole_eV": "How far joining raises the film's levels against the substrate's, from where a common vacuum level puts them.", "standard_errors": "Rough allowances for tied endings, a field in a slab, charge in r²SCAN's bands or a semimetal's gap on the k-mesh. They aren't statistical, and leave out the method's own error."}, "search": ["the learned potential PET-MAD, with D3's dispersion, relaxed 32 placings, and has a work of separation of 3.23 J/m² for this one", "CdO ends, before relaxing and in one cell of its face, in CdO, CdO at 2.4 Å", "Hf ends, before relaxing and in one cell of its face, in Hf, Hf at 0.9 Å, Hf at 2.8 Å"], "other_endings": [], "bonding": "shortest distance across 1.97 Å (Hf–O, the film's atom first); contacts within 1.17 times their covalent radii and 0.7 Å of both atoms' shortest: Hf–O 6.0 per nm² at 1.97 Å, Hf–Cd 9.0 per nm² at 3.08–3.44 Å", "structure": {"cell_A": [[3.327, 0.0, 0.0], [0.0, 9.982, 0.0], [0.0, 0.0, 50.4]], "symbols": "Cd O Cd O Cd O Cd O Cd O Cd O Cd O Cd O Cd O Cd O Cd O Cd O Cd O Cd O Cd O Cd O Cd O Cd O Cd O Cd O Cd O Cd O Cd O Cd O Cd O Cd O Cd O Cd O Cd O Cd O Hf Hf Hf Hf Hf Hf Hf Hf Hf Hf Hf Hf Hf Hf Hf Hf Hf Hf Hf Hf", "substrate_atoms": 60, "positions_from_the_learned_potential_A": [[1.66, 1.66, 7.69], [3.33, 9.98, 7.69], [3.32, 9.98, 10.02], [1.66, 1.66, 10.03], [1.66, 1.66, 12.36], [0.0, 0.0, 12.36], [0.0, 0.0, 14.71], [1.66, 1.66, 14.71], [1.66, 1.66, 17.06], [0.0, 0.0, 17.06], [0.0, 0.0, 19.42], [1.66, 1.66, 19.42], [1.66, 1.66, 21.77], [0.0, 0.0, 21.77], [0.0, 0.0, 24.12], [1.66, 1.66, 24.12], [1.66, 1.66, 26.34], [0.0, 9.9, 26.49], [0.0, 0.16, 28.75], [1.67, 1.66, 28.55], [1.66, 4.99, 7.69], [3.33, 3.33, 7.69], [3.32, 3.33, 10.02], [1.66, 4.99, 10.03], [1.66, 4.99, 12.36], [0.0, 3.33, 12.36], [0.0, 3.33, 14.71], [1.66, 4.99, 14.71], [1.66, 4.99, 17.06], [0.0, 3.33, 17.06], [0.0, 3.33, 19.42], [1.66, 4.99, 19.42], [1.66, 4.99, 21.77], [0.0, 3.33, 21.77], [0.0, 3.33, 24.12], [1.66, 4.99, 24.12], [1.66, 5.02, 26.46], [0.0, 3.41, 26.49], [0.0, 3.17, 28.75], [1.67, 4.85, 28.99], [1.66, 8.32, 7.69], [3.33, 6.65, 7.69], [3.32, 6.65, 10.02], [1.66, 8.32, 10.03], [1.66, 8.32, 12.36], [0.0, 6.65, 12.36], [0.0, 6.65, 14.71], [1.66, 8.32, 14.71], [1.66, 8.32, 17.06], [0.0, 6.65, 17.06], [0.0, 6.65, 19.42], [1.66, 8.32, 19.42], [1.66, 8.32, 21.77], [0.0, 6.65, 21.77], [0.0, 6.65, 24.12], [1.66, 8.32, 24.12], [1.66, 8.29, 26.46], [3.33, 6.66, 26.78], [0.0, 6.66, 29.03], [1.67, 8.46, 28.99], [0.01, 1.66, 42.71], [1.67, 4.16, 41.9], [1.68, 1.66, 40.1], [0.01, 4.15, 39.25], [0.03, 1.66, 37.37], [1.69, 4.15, 36.54], [1.67, 1.66, 34.57], [0.02, 4.13, 33.78], [3.33, 1.66, 31.81], [1.67, 4.48, 30.95], [0.01, 6.66, 42.71], [1.67, 9.15, 41.9], [1.68, 6.65, 40.1], [0.01, 9.15, 39.25], [0.03, 6.65, 37.37], [1.69, 9.14, 36.54], [1.67, 6.65, 34.76], [0.02, 9.17, 33.78], [0.0, 6.66, 32.25], [1.67, 8.84, 30.95]], "relaxed_positions_A": [[1.66, 1.66, 7.69], [3.33, 9.98, 7.69], [3.32, 9.98, 10.02], [1.66, 1.66, 10.03], [1.66, 1.66, 12.36], [0.0, 0.0, 12.36], [0.0, 0.0, 14.71], [1.66, 1.66, 14.71], [1.66, 1.66, 17.06], [0.0, 0.0, 17.06], [0.0, 0.0, 19.42], [1.66, 1.66, 19.42], [1.66, 1.66, 21.77], [0.0, 0.0, 21.77], [0.0, 0.0, 24.12], [1.66, 1.66, 24.12], [1.66, 1.66, 26.31], [0.0, 9.87, 26.48], [0.0, 0.19, 28.76], [1.67, 1.66, 28.47], [1.66, 4.99, 7.69], [3.33, 3.33, 7.69], [3.32, 3.33, 10.02], [1.66, 4.99, 10.03], [1.66, 4.99, 12.36], [0.0, 3.33, 12.36], [0.0, 3.33, 14.71], [1.66, 4.99, 14.71], [1.66, 4.99, 17.06], [0.0, 3.33, 17.06], [0.0, 3.33, 19.42], [1.66, 4.99, 19.42], [1.66, 4.99, 21.77], [0.0, 3.33, 21.77], [0.0, 3.33, 24.12], [1.66, 4.99, 24.12], [1.67, 5.03, 26.49], [0.0, 3.44, 26.48], [0.0, 3.13, 28.76], [1.67, 4.81, 29.04], [1.66, 8.32, 7.69], [3.33, 6.65, 7.69], [3.32, 6.65, 10.02], [1.66, 8.32, 10.03], [1.66, 8.32, 12.36], [0.0, 6.65, 12.36], [0.0, 6.65, 14.71], [1.66, 8.32, 14.71], [1.66, 8.32, 17.06], [0.0, 6.65, 17.06], [0.0, 6.65, 19.42], [1.66, 8.32, 19.42], [1.66, 8.32, 21.77], [0.0, 6.65, 21.77], [0.0, 6.65, 24.12], [1.66, 8.32, 24.12], [1.66, 8.28, 26.49], [3.33, 6.66, 26.89], [0.0, 6.66, 29.17], [1.67, 8.5, 29.04], [-0.01, 1.67, 42.76], [1.66, 4.16, 41.95], [1.66, 1.66, 40.14], [-0.0, 4.16, 39.3], [0.01, 1.66, 37.42], [1.67, 4.16, 36.58], [1.67, 1.66, 34.63], [0.0, 4.14, 33.84], [3.33, 1.66, 31.87], [1.67, 4.43, 30.97], [-0.01, 6.66, 42.76], [1.66, 9.15, 41.95], [1.66, 6.66, 40.14], [-0.0, 9.15, 39.3], [0.01, 6.65, 37.42], [1.67, 9.15, 36.58], [1.67, 6.65, 34.77], [0.0, 9.16, 33.84], [0.0, 6.65, 32.25], [1.67, 8.88, 30.97]], "largest_force_eV_per_A": 0.028}, "notes_on_the_results": {"warnings": ["r²SCAN all but closes CdO's gap, so its edges are less sure.", "The Fermi level has reached r²SCAN's own conduction band, whose carriers hold it back, so the barriers are less sure. The edges are read just behind the relaxed atoms.", "A negative barrier's size isn't reliable, since the edges were corrected after the charge had settled, and the k-mesh misses the band's extremum. It means that there is little or no barrier, and that the other is about the gap."]}, "run_times": ["structure search with the learned potential PET-MAD and D3 (80 atoms): 93 s on 16 vCPUs (AMD EPYC).", "r²SCAN+rVV10 potentials and edges of a bulk crystal in our DFT code (2 atoms): 6 s on 16 vCPUs (AMD EPYC).", "HSE06 band edges of a bulk crystal in our DFT code (2 atoms): 5 s on 16 vCPUs (AMD EPYC).", "r²SCAN+rVV10 relaxation of a slab in our DFT code, 3 runs (20 to 80 atoms): 49 to 586 s each on 16 vCPUs (Intel Xeon).", "r²SCAN+rVV10 single point of a slab in our DFT code, 3 runs (20 to 80 atoms): 78 to 296 s each on 16 vCPUs (Intel Xeon)."]}